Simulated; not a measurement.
{"material": "P2₁3 CoSi(110) on F-43m GaP(110)", "family": "metals on semiconductors and insulators", "design": {"substrate": "GaP", "film": "CoSi", "fit": 1}, "method": "One abrupt interface between two stoichiometric slabs in vacuum, at 0 K, with the film strained to the substrate. Indices are on the axes of each space group's standard setting. Each crystal was relaxed beforehand in r²SCAN+rVV10 in VASP. The learned potential PET-MAD ranked its faces and endings, and with D3 chose the arrangement, and but for magnetic metals and some other magnets set the film's thinning and inner displacements and each slab's far face, which DFT holds as they are. r²SCAN+rVV10 in our DFT code (PAW, 480 eV, dipole correction) relaxed up to 6 Å on each side of the interface, and the same atoms of each slab alone, for up to three pairs of endings. The values are those of the pair with the highest work of separation less the cost of its two cuts, which is the potential's less what the bare slabs gain in DFT. Band edges are those of the unstrained bulk crystals in HSE06, plus any spin–orbit shift from r²SCAN in VASP, lined up by the atoms' potentials in each slab's middle, and followed to the interface along any field there.", "check_against_measurements": {"summary": "The barriers were compared with published measurements on 249 pairs, whatever face was measured and with a pair's two barriers related by its measured gap, and were 0.45 eV off for electrons and 0.53 for holes (root mean square), with the largest misses on wide gaps. Their differences between two substrates under one metal beat predicting none, though for electrons only narrowly without the gaps of over 5 eV, but those between two metals on one substrate didn't: they were 0.44 eV off against 0.38, though 70% of those measured at 0.2 eV or more had the right sign. The works were compared with those of 62 pairs, mostly from liquid drops on ceramics or glass and then raised by 28% (the median by which the solid metals' calculated surface energies exceed their liquids' measured surface tensions), and were 0.76 J/m² too high on average, most of all on nitrides, SiC and diamond, and their differences were worse than predicting none (1.04 against 0.54 J/m²). The dipole is unchecked. Where two metals' barriers were calculated to differ by 0.65 eV or more, the measured difference was typically a third of that, so a ranking of metals is the calculation's, and may not hold in real contacts. The 25 electron barriers that were calculated at 0.6 eV or less, with 1.5 eV or more for holes, were 0.5 eV too low on average. About a fifth of the library was added after this comparison: most of its magnets, ordered alloys and semimetals, every crystal of over 24 atoms, and those with Pr, Nd or a noble gas. Eleven electron barriers with those metals, seven of them Cr's, were then 0.77 eV off, or 0.43 without Cr on BN, which was 2.2 eV too low. Three more were stopped unfinished.", "properties": {"electron barrier": {"bar": "missed, with an error in a change of substrate of 0.63 eV, against a bar of 0.40 and 1.31 for predicting no change", "least_change_taken_as_resolved": "0.65 eV"}, "hole barrier": {"bar": "missed, with an error in a change of substrate of 0.80 eV, against a bar of 0.40 and 1.71 for predicting no change", "least_change_taken_as_resolved": "0.8 eV"}}, "failed": {"a barrier's change between two metals on one substrate": "an error of 0.44 eV, against a bar of 0.40 and 0.38 for predicting no change", "work of separation": "an error in a change of 1.04 J/m², against a bar of 0.45 and 0.54 for predicting no change"}}, "known_limit": "Against measurements of liquid metals on crystals with a gap, this method's works of separation did worse than predicting no change. They are those of ideal, clean faces, and can be many times the measured ones, above all on diamond, SiC and nitrides. Our DFT code often warns that a k-mesh, which is shifted off Γ, lacks the crystal's symmetry. For 107 bulk crystals with that warning, the HSE06 gaps were within 0.1 eV of VASP's. Its effect on the slabs is untested.", "warnings": ["Nothing tests how far the two crystals would react in time, or whether this interface could be grown. Other faces, endings or oxygen contents can give very different values."], "substrate": {"formula": "GaP", "space_group": "F-43m", "lattice_lengths_A": [5.434, 5.434, 5.434], "face": "(110)", "cells_in_the_ending": 1, "outer_planes_before_relaxing": "GaP, GaP at 1.9 Å", "on_the_relaxed_bare_face": "each element's outermost atom lies at a depth of 0.0 Å for P and 0.6 Å for Ga", "hse06_gap_eV": 2.21, "r2scan_rvv10_gap_without_spin_orbit_coupling_eV": 1.79, "spin_orbit_coupling_included": true, "bare_ionisation_energy_eV": 5.75, "bare_electron_affinity_eV": 3.54}, "film": {"formula": "CoSi", "space_group": "P2_13", "lattice_lengths_A": [4.376, 4.376, 4.376], "face": "(110)", "cells_in_the_ending": 1, "outer_planes_before_relaxing": "Si, CoSi at 0.6 Å, Co₂ at 1.4 Å, CoSi at 2.1 Å", "on_the_relaxed_bare_face": "each element's outermost atom lies at a depth of 0.0 Å for Si and 0.6 Å for Co", "note": "The lattice lengths are the unstrained crystal's, and the bare levels the strained film's.", "bare_work_function_eV": 5.14}, "fit": "3 cells of CoSi(110) on 4 of GaP(110), with [1-11] along [1-10], in 83.5 Å² and 176 atoms; the film is strained by +1.4% and +1.4% in the plane and −0.8% along its normal", "values": {"electron_barrier_eV": 1.18, "hole_barrier_eV": 1.04, "work_of_separation_J_per_m2": 1.5, "shortest_distance_across_A": 2.19, "interface_dipole_eV": 0.43}, "standard_errors": {}, "definitions": {"electron_barrier_eV": "The substrate's conduction edge less the Fermi level.", "hole_barrier_eV": "The Fermi level less the substrate's valence edge.", "work_of_separation_J_per_m2": "The energy to part the interface into two relaxed slabs, with the film still strained.", "shortest_distance_across_A": "The shortest distance between an atom of the substrate and one of the film.", "interface_dipole_eV": "How far joining raises the film's levels against the substrate's, from where a common vacuum level puts them."}, "search": ["the learned potential PET-MAD, with D3's dispersion, relaxed 32 placings, and has a work of separation of 1.57 J/m² for this one", "GaP ends, before relaxing and in one cell of its face, in GaP, GaP at 1.9 Å", "CoSi ends, before relaxing and in one cell of its face, in Si, CoSi at 0.6 Å, Co₂ at 1.4 Å, CoSi at 2.1 Å", "CoSi is chiral, and the search may have laid it in either hand"], "other_endings": [], "bonding": "shortest distance across 2.19 Å (Si–P, the film's atom first); contacts within 1.17 times their covalent radii and 0.7 Å of both atoms' shortest: Si–P 3.6 per nm² at 2.19–2.30 Å, Co–P 3.6 per nm² at 2.29–2.42 Å, Si–Ga 4.8 per nm² at 2.33–2.66 Å, Co–Ga 4.8 per nm² at 2.35–2.90 Å", "structure": {"cell_A": [[7.685, 0.0, 0.0], [0.0, 10.869, 0.0], [0.0, 0.0, 44.8]], "symbols": "Ga P Ga P Ga P Ga P Ga P Ga P Ga P Ga P Ga P Ga P Ga P Ga P Ga P Ga P Ga P Ga P Ga P Ga P Ga P Ga P Ga P Ga P Ga P Ga P Ga P Ga P Ga P Ga P Ga P Ga P Ga P Ga P Ga P Ga P Ga P Ga P Ga P Ga P Ga P Ga P Si Co Si Co Co Co Si Si Si Co Si Co Co Co Si Si Si Co Si Co Co Co Si Si Si Co Si Co Co Co Si Si Si Co Si Co Co Co Si Si Si Co Si Co Co Co Si Si Si Co Si Co Co Co Si Si Si Co Si Co Co Co Si Si Si Co Si Co Co Co Si Si Si Co Si Co Co Co Si Si Si Co Si Co Co Co Si Si Si Co Si Co Co Co Si Si", "substrate_atoms": 80, "positions_from_the_learned_potential_A": [[1.92, 2.34, 7.61], [7.68, 1.2, 7.01], [7.68, 0.0, 9.06], [1.92, 4.08, 9.15], [1.92, 2.7, 11.07], [7.68, 1.34, 11.04], [0.0, 0.0, 12.97], [1.92, 4.08, 12.97], [1.92, 2.72, 14.89], [0.0, 1.36, 14.89], [0.0, 0.0, 16.82], [1.92, 4.08, 16.82], [1.92, 2.72, 18.74], [0.0, 1.36, 18.74], [7.66, 0.03, 20.69], [1.92, 4.11, 20.6], [1.88, 2.63, 22.39], [7.65, 1.35, 22.64], [0.08, 0.08, 24.66], [1.99, 4.01, 24.3], [1.92, 7.77, 7.61], [7.68, 6.64, 7.01], [7.68, 5.44, 9.06], [1.92, 9.51, 9.15], [1.92, 8.14, 11.07], [7.68, 6.77, 11.04], [0.0, 5.43, 12.97], [1.92, 9.51, 12.97], [1.92, 8.15, 14.89], [0.0, 6.79, 14.89], [0.0, 5.43, 16.82], [1.92, 9.51, 16.82], [1.92, 8.15, 18.74], [0.0, 6.79, 18.74], [7.67, 5.42, 20.61], [1.9, 9.54, 20.63], [1.92, 8.2, 22.53], [0.05, 6.76, 22.51], [7.68, 5.26, 24.29], [1.99, 9.6, 24.39], [5.76, 2.34, 7.61], [3.84, 1.2, 7.01], [3.84, 0.0, 9.06], [5.76, 4.08, 9.15], [5.77, 2.7, 11.07], [3.84, 1.34, 11.04], [3.84, 0.0, 12.97], [5.76, 4.08, 12.97], [5.76, 2.72, 14.89], [3.84, 1.36, 14.89], [3.84, 0.0, 16.82], [5.76, 4.08, 16.82], [5.76, 2.72, 18.74], [3.84, 1.36, 18.74], [3.86, 10.83, 20.62], [5.77, 4.05, 20.72], [5.75, 2.74, 22.73], [3.85, 1.39, 22.48], [3.51, 0.52, 24.58], [5.75, 4.01, 24.76], [5.76, 7.77, 7.61], [3.84, 6.64, 7.01], [3.84, 5.44, 9.06], [5.76, 9.51, 9.15], [5.77, 8.14, 11.07], [3.84, 6.77, 11.04], [3.84, 5.43, 12.97], [5.76, 9.51, 12.97], [5.76, 8.15, 14.89], [3.84, 6.79, 14.89], [3.84, 5.43, 16.82], [5.76, 9.51, 16.82], [5.76, 8.15, 18.74], [3.84, 6.79, 18.74], [3.87, 5.43, 20.65], [5.78, 9.49, 20.69], [5.8, 8.09, 22.6], [3.84, 6.84, 22.55], [3.84, 5.42, 24.35], [6.17, 9.24, 24.61], [4.97, 7.33, 37.79], [0.7, 1.56, 37.22], [7.57, 10.3, 37.22], [0.74, 8.23, 36.59], [5.82, 9.04, 36.42], [1.79, 10.51, 35.67], [6.7, 6.9, 35.93], [7.61, 1.12, 35.17], [7.59, 9.25, 34.81], [5.81, 10.63, 34.22], [5.06, 8.47, 34.24], [5.82, 6.36, 33.58], [0.7, 0.02, 33.33], [6.92, 8.69, 32.69], [1.53, 8.69, 32.72], [5.04, 10.17, 32.14], [5.05, 7.45, 31.75], [0.69, 1.58, 31.18], [7.6, 10.28, 31.18], [0.7, 8.16, 30.55], [5.82, 9.09, 30.32], [1.77, 10.51, 29.68], [6.66, 6.87, 29.69], [7.61, 1.13, 29.07], [7.63, 9.29, 28.73], [5.81, 10.65, 28.2], [5.03, 8.44, 28.07], [5.86, 6.37, 27.59], [0.63, 0.04, 27.25], [6.95, 8.68, 26.69], [1.6, 8.78, 26.49], [4.98, 10.13, 26.19], [7.54, 3.71, 37.79], [3.27, 8.81, 37.22], [2.45, 6.68, 37.22], [3.3, 4.61, 36.59], [0.69, 5.42, 36.42], [4.36, 6.88, 35.67], [1.57, 3.28, 35.93], [2.49, 8.36, 35.17], [2.46, 5.62, 34.81], [0.69, 7.0, 34.22], [7.62, 4.85, 34.24], [0.7, 2.74, 33.58], [3.26, 7.27, 33.33], [1.79, 5.07, 32.69], [4.09, 5.07, 32.72], [7.61, 6.54, 32.14], [7.62, 3.83, 31.75], [3.26, 8.82, 31.2], [2.5, 6.64, 31.17], [3.26, 4.54, 30.52], [0.71, 5.45, 30.3], [4.36, 6.87, 29.69], [1.53, 3.26, 29.64], [2.49, 8.36, 29.1], [2.47, 5.63, 28.68], [0.7, 7.0, 28.18], [7.62, 4.81, 27.96], [0.73, 2.71, 27.51], [3.21, 7.28, 27.32], [1.84, 5.06, 26.53], [4.12, 5.2, 26.79], [7.6, 6.67, 26.15], [2.41, 0.08, 37.79], [5.83, 5.18, 37.22], [5.01, 3.06, 37.22], [5.86, 0.99, 36.59], [3.26, 1.8, 36.42], [6.92, 3.26, 35.67], [4.14, 10.52, 35.93], [5.05, 4.74, 35.17], [5.03, 2.0, 34.81], [3.25, 3.38, 34.22], [2.5, 1.23, 34.24], [3.26, 9.99, 33.58], [5.82, 3.64, 33.33], [4.35, 1.45, 32.69], [6.66, 1.45, 32.72], [2.48, 2.92, 32.14], [2.49, 0.21, 31.75], [5.83, 5.19, 31.19], [5.05, 3.03, 31.17], [5.81, 0.94, 30.54], [3.25, 1.84, 30.3], [6.89, 3.28, 29.62], [4.08, 10.5, 29.69], [5.1, 4.71, 29.07], [5.06, 2.04, 28.68], [3.28, 3.39, 28.11], [2.45, 1.17, 28.08], [3.27, 9.95, 27.59], [5.8, 3.62, 27.09], [4.3, 1.39, 26.63], [6.66, 1.46, 26.59], [2.46, 2.7, 26.09]], "relaxed_positions_A": [[1.92, 2.34, 7.61], [7.68, 1.2, 7.01], [7.68, 0.0, 9.06], [1.92, 4.08, 9.15], [1.92, 2.7, 11.07], [7.68, 1.34, 11.04], [0.0, 0.0, 12.97], [1.92, 4.08, 12.97], [1.92, 2.72, 14.89], [0.0, 1.36, 14.89], [0.0, 0.0, 16.82], [1.92, 4.08, 16.82], [1.92, 2.72, 18.74], [0.0, 1.36, 18.74], [7.66, 0.01, 20.69], [1.93, 4.11, 20.61], [1.9, 2.63, 22.4], [7.65, 1.36, 22.63], [0.06, 0.09, 24.66], [1.95, 3.98, 24.32], [1.92, 7.77, 7.61], [7.68, 6.64, 7.01], [7.68, 5.44, 9.06], [1.92, 9.51, 9.15], [1.92, 8.14, 11.07], [7.68, 6.77, 11.04], [0.0, 5.43, 12.97], [1.92, 9.51, 12.97], [1.92, 8.15, 14.89], [0.0, 6.79, 14.89], [0.0, 5.43, 16.82], [1.92, 9.51, 16.82], [1.92, 8.15, 18.74], [0.0, 6.79, 18.74], [7.67, 5.42, 20.62], [1.91, 9.53, 20.63], [1.92, 8.19, 22.54], [0.05, 6.76, 22.52], [7.65, 5.28, 24.34], [1.99, 9.6, 24.4], [5.76, 2.34, 7.61], [3.84, 1.2, 7.01], [3.84, 0.0, 9.06], [5.76, 4.08, 9.15], [5.77, 2.7, 11.07], [3.84, 1.34, 11.04], [3.84, 0.0, 12.97], [5.76, 4.08, 12.97], [5.76, 2.72, 14.89], [3.84, 1.36, 14.89], [3.84, 0.0, 16.82], [5.76, 4.08, 16.82], [5.76, 2.72, 18.74], [3.84, 1.36, 18.74], [3.86, 10.83, 20.64], [5.77, 4.05, 20.72], [5.76, 2.75, 22.73], [3.87, 1.38, 22.5], [3.52, 0.52, 24.62], [5.74, 4.01, 24.77], [5.76, 7.77, 7.61], [3.84, 6.64, 7.01], [3.84, 5.44, 9.06], [5.76, 9.51, 9.15], [5.77, 8.14, 11.07], [3.84, 6.77, 11.04], [3.84, 5.43, 12.97], [5.76, 9.51, 12.97], [5.76, 8.15, 14.89], [3.84, 6.79, 14.89], [3.84, 5.43, 16.82], [5.76, 9.51, 16.82], [5.76, 8.15, 18.74], [3.84, 6.79, 18.74], [3.87, 5.43, 20.66], [5.77, 9.48, 20.7], [5.8, 8.1, 22.62], [3.84, 6.83, 22.57], [3.81, 5.4, 24.37], [6.18, 9.23, 24.64], [4.97, 7.33, 37.84], [0.7, 1.56, 37.28], [7.57, 10.3, 37.27], [0.74, 8.23, 36.65], [5.81, 9.04, 36.48], [1.79, 10.51, 35.73], [6.7, 6.9, 35.99], [7.61, 1.12, 35.22], [7.59, 9.25, 34.86], [5.81, 10.63, 34.28], [5.06, 8.47, 34.3], [5.82, 6.36, 33.63], [0.7, 0.02, 33.39], [6.91, 8.69, 32.75], [1.53, 8.69, 32.77], [5.04, 10.17, 32.2], [5.05, 7.45, 31.81], [0.7, 1.6, 31.23], [7.6, 10.29, 31.22], [0.69, 8.16, 30.6], [5.82, 9.08, 30.36], [1.76, 10.52, 29.71], [6.65, 6.88, 29.73], [7.61, 1.13, 29.12], [7.62, 9.3, 28.78], [5.82, 10.67, 28.22], [5.03, 8.44, 28.16], [5.86, 6.38, 27.62], [0.62, 0.04, 27.26], [6.95, 8.71, 26.73], [1.61, 8.82, 26.52], [4.96, 10.11, 26.25], [7.53, 3.71, 37.84], [3.26, 8.81, 37.28], [2.44, 6.68, 37.27], [3.3, 4.61, 36.65], [0.69, 5.42, 36.48], [4.35, 6.88, 35.73], [1.57, 3.27, 35.99], [2.49, 8.36, 35.22], [2.46, 5.62, 34.86], [0.69, 7.0, 34.28], [7.62, 4.85, 34.3], [0.69, 2.74, 33.63], [3.26, 7.26, 33.39], [1.79, 5.07, 32.75], [4.09, 5.07, 32.77], [7.6, 6.54, 32.2], [7.61, 3.83, 31.81], [3.26, 8.83, 31.25], [2.48, 6.64, 31.21], [3.27, 4.53, 30.56], [0.7, 5.44, 30.32], [4.34, 6.86, 29.72], [1.53, 3.26, 29.67], [2.49, 8.37, 29.15], [2.45, 5.62, 28.71], [0.7, 7.02, 28.22], [7.64, 4.81, 27.99], [0.74, 2.7, 27.53], [3.2, 7.29, 27.35], [1.86, 5.06, 26.49], [4.11, 5.23, 26.85], [7.58, 6.69, 26.19], [2.41, 0.08, 37.84], [5.82, 5.18, 37.28], [5.01, 3.06, 37.27], [5.86, 0.99, 36.65], [3.25, 1.8, 36.48], [6.92, 3.26, 35.73], [4.13, 10.52, 35.99], [5.05, 4.74, 35.22], [5.02, 2.0, 34.86], [3.25, 3.38, 34.28], [2.5, 1.23, 34.3], [3.25, 9.98, 33.63], [5.82, 3.64, 33.39], [4.35, 1.45, 32.75], [6.65, 1.45, 32.77], [2.48, 2.92, 32.2], [2.49, 0.21, 31.81], [5.83, 5.2, 31.24], [5.04, 3.03, 31.21], [5.81, 0.93, 30.59], [3.25, 1.84, 30.34], [6.89, 3.28, 29.65], [4.08, 10.51, 29.74], [5.1, 4.72, 29.11], [5.05, 2.05, 28.72], [3.3, 3.41, 28.14], [2.46, 1.17, 28.12], [3.26, 9.95, 27.63], [5.81, 3.65, 27.1], [4.31, 1.38, 26.65], [6.66, 1.49, 26.64], [2.48, 2.72, 26.13]], "largest_force_eV_per_A": 0.031}, "run_times": ["structure search with the learned potential PET-MAD and D3 (176 atoms): 230 s on 16 vCPUs (Intel Xeon).", "r²SCAN+rVV10 potentials and edges of a bulk crystal in our DFT code (2 atoms): 3 s on 16 vCPUs (AMD EPYC).", "HSE06 band edges of a bulk crystal in our DFT code (2 atoms): 8 s on 16 vCPUs (Intel Xeon).", "r²SCAN+rVV10 relaxation of a slab in our DFT code, 3 runs (80 to 176 atoms): 26 to 290 s each on 16 vCPUs (AMD EPYC).", "r²SCAN+rVV10 single point of a slab in our DFT code, 3 runs (80 to 176 atoms): 61 to 496 s each on 16 vCPUs (AMD EPYC)."]}